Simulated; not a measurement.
{"material": "P6₃mc CdS(11-20) on Fm-3m TbN(100)", "family": "junctions of semiconductors and insulators", "design": {"substrate": "TbN", "film": "CdS", "fit": 1}, "method": "One abrupt interface between two stoichiometric slabs in vacuum, at 0 K, with the film strained to the substrate. Indices are on the axes of each space group's standard setting. Each crystal was relaxed beforehand in r²SCAN+rVV10 in VASP. The learned potential PET-MAD ranked its faces and endings, and with D3 chose the arrangement, and but for magnetic metals and some other magnets set the film's thinning and inner displacements and each slab's far face, which DFT holds as they are. r²SCAN+rVV10 in our DFT code (PAW, 480 eV, dipole correction) relaxed up to 6 Å on each side of the interface, and the same atoms of each slab alone, for up to three pairs of endings. The values are those of the pair with the highest work of separation less the cost of its two cuts, which is the potential's less what the bare slabs gain in DFT. Band edges are those of the unstrained bulk crystals in HSE06, plus any spin–orbit shift from r²SCAN in VASP, lined up by the atoms' potentials in each slab's middle, and followed to the interface along any field there.", "check_against_measurements": {"summary": "The valence offsets were compared with published measurements on 103 pairs, whatever face was measured, and the conduction offsets on 40, many of them derived from measured gaps. They were 0.91 and 0.93 eV off (root mean square). Half of the valence offsets were within 0.38 eV, but 19 missed by over 1 eV, and the worst by 3.9 eV. Sorted afterwards, those with a face that is said to be made neutral by a partly filled plane, or with a warning of a field, did no better than predicting no change, and those with a gap of over 6 eV were about 1.2 eV off. The work and the dipole are unchecked. About a fifth of the library was added after this comparison: most of its magnets, ordered alloys and semimetals, every crystal of over 24 atoms, and those with Pr, Nd or a noble gas.", "properties": {"valence offset": {"bar": "missed, with a mean error in a change of 0.92 eV, against a bar of 0.35 and 1.76 for predicting no change", "least_change_taken_as_resolved": "0.95 eV"}, "conduction offset": {"bar": "missed, with a mean error in a change of 0.70 eV, against a bar of 0.35 and 1.42 for predicting no change", "least_change_taken_as_resolved": "0.95 eV"}}}, "known_limit": "Where our DFT code holds a lanthanide's 4f shell in the core, it uses pslibrary's PAW files with an added f projector. That projector was set by agreement with VASP, so a repeat in VASP isn't wholly independent.", "warnings": ["The 4f electrons of Tb are held in the core, as for a trivalent atom, by pslibrary's PAW files with an added f projector that was set by agreement with VASP.", "Nothing tests how far the two crystals would react in time, or whether this interface could be grown. Other faces, endings or oxygen contents can give very different values."], "substrate": {"formula": "TbN", "space_group": "Fm-3m", "lattice_lengths_A": [4.916, 4.916, 4.916], "face": "(100)", "cells_in_the_ending": 1, "outer_planes_before_relaxing": "TbN, TbN at 2.5 Å", "on_the_relaxed_bare_face": "each element's outermost atom lies at a depth of 0.0 Å for Tb and 0.1 Å for N", "hse06_gap_eV": 0.73, "r2scan_rvv10_gap_without_spin_orbit_coupling_eV": 0.28, "spin_orbit_coupling_included": true, "bare_ionisation_energy_eV": 3.82, "bare_electron_affinity_eV": 3.09}, "film": {"formula": "CdS", "space_group": "P6_3mc", "lattice_lengths_A": [4.149, 4.149, 6.761], "face": "(11-20)", "cells_in_the_ending": 1, "outer_planes_before_relaxing": "Cd₂S₂, Cd₂S₂ at 2.1 Å", "on_the_relaxed_bare_face": "each element's outermost atom lies at a depth of 0.0 Å for S and 0.6 Å for Cd", "note": "The lattice lengths are the unstrained crystal's, and the bare levels the strained film's.", "hse06_gap_eV": 2.19, "r2scan_rvv10_gap_without_spin_orbit_coupling_eV": 1.59, "spin_orbit_coupling_included": true, "bare_ionisation_energy_eV": 6.66, "bare_electron_affinity_eV": 4.47}, "fit": "1 cell of CdS(11-20) on 4 of TbN(100), with [1-100] along [011], in 48.3 Å² and 108 atoms; the film is strained by +2.8% and −3.3% in the plane and +0.6% along its normal", "values": {"valence_offset_eV": -1.0, "conduction_offset_eV": 0.46, "work_of_separation_J_per_m2": 0.78, "shortest_distance_across_A": 2.4, "interface_dipole_eV": 1.84, "alignment": "straddling (type I), with the lower conduction edge in TbN and the higher valence edge in TbN"}, "standard_errors": {}, "definitions": {"valence_offset_eV": "The film's valence edge less the substrate's.", "conduction_offset_eV": "The film's conduction edge less the substrate's.", "work_of_separation_J_per_m2": "The energy to part the interface into two relaxed slabs, with the film still strained.", "shortest_distance_across_A": "The shortest distance between an atom of the substrate and one of the film.", "interface_dipole_eV": "How far joining raises the film's levels against the substrate's, from where a common vacuum level puts them."}, "search": ["the learned potential PET-MAD, with D3's dispersion, relaxed 32 placings, and has a work of separation of 0.86 J/m² for this one", "TbN ends, before relaxing and in one cell of its face, in TbN, TbN at 2.5 Å", "CdS ends, before relaxing and in one cell of its face, in Cd₂S₂, Cd₂S₂ at 2.1 Å", "the potential has no spin, and was given Y in place of Tb"], "other_endings": [], "bonding": "shortest distance across 2.40 Å (Cd–N, the film's atom first); contacts within 1.17 times their covalent radii and 0.7 Å of both atoms' shortest: Cd–N 4.1 per nm² at 2.40 Å, S–Tb 4.1 per nm² at 2.85 Å", "structure": {"cell_A": [[6.952, 0.0, 0.0], [0.0, 6.952, 0.0], [0.0, 0.0, 51.84]], "symbols": "Tb N Tb N Tb N Tb N Tb N Tb N Tb N Tb N Tb N Tb N Tb N Tb N Tb N Tb N Tb N Tb N Tb N Tb N Tb N Tb N Tb N Tb N Tb N Tb N Tb N Tb N Tb N Tb N Tb N Tb N Tb N Tb N Tb N Tb N Tb N Tb N Cd Cd S S Cd Cd S S Cd Cd S S Cd Cd S S Cd Cd S S Cd Cd S S Cd Cd S S Cd Cd S S Cd Cd S S", "substrate_atoms": 72, "positions_from_the_learned_potential_A": [[6.95, 6.95, 6.57], [1.73, 1.73, 6.6], [1.74, 1.74, 8.94], [6.95, 6.95, 8.92], [3.48, 3.48, 11.38], [1.74, 1.74, 11.38], [1.74, 1.74, 13.84], [-0.0, 3.48, 13.84], [0.0, 0.0, 16.3], [1.74, 1.74, 16.3], [1.74, 1.74, 18.76], [3.48, -0.0, 18.76], [0.0, 0.0, 21.21], [1.74, 1.74, 21.21], [1.75, 1.73, 23.65], [0.02, 6.95, 23.67], [6.93, 6.9, 26.07], [1.8, 1.87, 25.89], [6.95, 3.47, 6.57], [1.73, 5.21, 6.6], [1.74, 5.21, 8.94], [6.95, 3.47, 8.92], [3.48, 6.95, 11.38], [1.74, 5.21, 11.38], [1.74, 5.21, 13.84], [-0.0, 6.95, 13.84], [-0.0, 3.48, 16.3], [1.74, 5.21, 16.3], [1.74, 5.21, 18.76], [3.48, 3.48, 18.76], [-0.0, 3.48, 21.21], [1.74, 5.21, 21.21], [1.74, 5.21, 23.66], [6.93, 3.47, 23.67], [0.02, 3.43, 26.07], [1.73, 5.16, 26.12], [3.48, 6.95, 6.57], [5.21, 1.73, 6.6], [5.22, 1.74, 8.94], [3.47, 6.95, 8.92], [6.95, 3.48, 11.38], [5.21, 1.74, 11.38], [5.21, 1.74, 13.84], [3.48, 3.48, 13.84], [3.48, -0.0, 16.3], [5.21, 1.74, 16.3], [5.21, 1.74, 18.76], [6.95, -0.0, 18.76], [3.48, -0.0, 21.21], [5.21, 1.74, 21.21], [5.22, 1.73, 23.66], [3.45, 0.01, 23.68], [3.46, 0.01, 26.08], [5.21, 1.68, 26.12], [3.48, 3.47, 6.57], [5.21, 5.21, 6.6], [5.22, 5.21, 8.94], [3.47, 3.47, 8.92], [6.95, 6.95, 11.38], [5.21, 5.21, 11.38], [5.21, 5.21, 13.84], [3.48, 6.95, 13.84], [3.48, 3.48, 16.3], [5.21, 5.21, 16.3], [5.21, 5.21, 18.76], [6.95, 3.48, 18.76], [3.48, 3.48, 21.21], [5.21, 5.21, 21.21], [5.21, 5.21, 23.65], [3.5, 3.48, 23.68], [3.5, 3.48, 26.08], [5.15, 5.34, 25.89], [0.76, 5.25, 44.66], [6.19, 1.77, 44.66], [1.31, 0.6, 45.27], [5.64, 4.07, 45.27], [4.6, 4.89, 43.13], [2.35, 1.41, 43.14], [4.72, 0.52, 43.04], [2.23, 3.99, 43.05], [1.14, 4.91, 40.94], [5.81, 1.43, 40.94], [1.22, 0.51, 41.01], [5.73, 3.99, 41.0], [4.64, 4.88, 38.9], [2.3, 1.4, 38.9], [4.67, 0.49, 38.9], [2.28, 3.96, 38.9], [1.16, 4.88, 36.81], [5.77, 1.4, 36.81], [1.19, 0.49, 36.81], [5.76, 3.96, 36.81], [4.64, 4.88, 34.72], [2.3, 1.4, 34.72], [4.67, 0.49, 34.72], [2.28, 3.96, 34.72], [1.22, 4.87, 32.62], [5.73, 1.4, 32.62], [1.13, 0.47, 32.68], [5.81, 3.95, 32.68], [4.77, 4.94, 30.64], [2.18, 1.46, 30.64], [4.54, 0.51, 30.52], [2.41, 3.99, 30.52], [1.35, 5.01, 28.52], [5.59, 1.53, 28.52], [1.02, 0.52, 28.64], [5.93, 3.99, 28.64]], "relaxed_positions_A": [[6.95, 6.95, 6.57], [1.73, 1.73, 6.6], [1.74, 1.74, 8.94], [6.95, 6.95, 8.92], [3.48, 3.48, 11.38], [1.74, 1.74, 11.38], [1.74, 1.74, 13.84], [0.0, 3.48, 13.84], [0.0, 0.0, 16.3], [1.74, 1.74, 16.3], [1.74, 1.74, 18.76], [3.48, 0.0, 18.76], [0.0, 0.0, 21.21], [1.74, 1.74, 21.21], [1.74, 1.72, 23.67], [0.02, 6.94, 23.68], [6.91, 6.89, 26.09], [1.8, 1.89, 25.92], [6.95, 3.47, 6.57], [1.73, 5.21, 6.6], [1.74, 5.21, 8.94], [6.95, 3.47, 8.92], [3.48, 6.95, 11.38], [1.74, 5.21, 11.38], [1.74, 5.21, 13.84], [0.0, 6.95, 13.84], [0.0, 3.48, 16.3], [1.74, 5.21, 16.3], [1.74, 5.21, 18.76], [3.48, 3.48, 18.76], [0.0, 3.48, 21.21], [1.74, 5.21, 21.21], [1.74, 5.2, 23.66], [6.93, 3.47, 23.68], [0.04, 3.42, 26.09], [1.74, 5.15, 26.14], [3.48, 6.95, 6.57], [5.21, 1.73, 6.6], [5.22, 1.74, 8.94], [3.47, 6.95, 8.92], [6.95, 3.48, 11.38], [5.21, 1.74, 11.38], [5.21, 1.74, 13.84], [3.48, 3.48, 13.84], [3.48, 0.0, 16.3], [5.21, 1.74, 16.3], [5.21, 1.74, 18.76], [6.95, 0.0, 18.76], [3.48, 0.0, 21.21], [5.21, 1.74, 21.21], [5.21, 1.73, 23.66], [3.44, 0.0, 23.7], [3.45, 0.01, 26.11], [5.21, 1.67, 26.14], [3.48, 3.47, 6.57], [5.21, 5.21, 6.6], [5.22, 5.21, 8.94], [3.47, 3.47, 8.92], [6.95, 6.95, 11.38], [5.21, 5.21, 11.38], [5.21, 5.21, 13.84], [3.48, 6.95, 13.84], [3.48, 3.48, 16.3], [5.21, 5.21, 16.3], [5.21, 5.21, 18.76], [6.95, 3.48, 18.76], [3.48, 3.48, 21.21], [5.21, 5.21, 21.21], [5.21, 5.2, 23.67], [3.51, 3.48, 23.7], [3.5, 3.49, 26.11], [5.15, 5.36, 25.92], [0.76, 5.3, 44.68], [6.19, 1.82, 44.68], [1.31, 0.65, 45.29], [5.64, 4.12, 45.29], [4.6, 4.94, 43.15], [2.35, 1.46, 43.16], [4.72, 0.57, 43.06], [2.23, 4.04, 43.06], [1.14, 4.96, 40.96], [5.81, 1.48, 40.96], [1.22, 0.56, 41.03], [5.73, 4.04, 41.02], [4.64, 4.93, 38.92], [2.3, 1.45, 38.92], [4.67, 0.54, 38.92], [2.28, 4.01, 38.92], [1.16, 4.93, 36.83], [5.77, 1.45, 36.83], [1.19, 0.54, 36.83], [5.76, 4.01, 36.83], [4.64, 4.93, 34.74], [2.3, 1.45, 34.74], [4.67, 0.54, 34.74], [2.28, 4.01, 34.74], [1.22, 4.92, 32.62], [5.73, 1.44, 32.62], [1.13, 0.51, 32.71], [5.82, 3.99, 32.71], [4.77, 4.96, 30.65], [2.17, 1.49, 30.64], [4.53, 0.53, 30.56], [2.42, 4.01, 30.56], [1.37, 5.0, 28.51], [5.58, 1.53, 28.51], [1.01, 0.51, 28.68], [5.94, 3.98, 28.68]], "largest_force_eV_per_A": 0.032}, "run_times": ["structure search with the learned potential PET-MAD and D3 (108 atoms): 190 s on 16 vCPUs (AMD EPYC).", "r²SCAN+rVV10 potentials and edges of a bulk crystal in our DFT code, 2 runs (2 to 4 atoms): 4 to 5 s each on 16 vCPUs (AMD EPYC, Intel Xeon).", "HSE06 band edges of a bulk crystal in our DFT code (2 atoms): 8 s on 16 vCPUs (AMD EPYC).", "HSE06 band edges of a bulk crystal in our DFT code (4 atoms): 23 s on 16 vCPUs (Intel Xeon).", "r²SCAN+rVV10 relaxation of a slab in our DFT code, 3 runs (36 to 108 atoms): 31 to 195 s each on 16 vCPUs (AMD EPYC, Intel Xeon).", "r²SCAN+rVV10 single point of a slab in our DFT code, 3 runs (36 to 108 atoms): 46 to 225 s each on 16 vCPUs (AMD EPYC, Intel Xeon)."]}